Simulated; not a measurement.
{"material": "Fm-3m Ir₂P(110) on P4₂/mnm SnO₂(110)", "family": "metals on semiconductors and insulators", "design": {"substrate": "SnO2", "film": "Ir2P", "fit": 1}, "method": "One abrupt interface between two stoichiometric slabs in vacuum, at 0 K, with the film strained to the substrate. Indices are on the axes of each space group's standard setting. Each crystal was relaxed beforehand in r²SCAN+rVV10 in VASP. The learned potential PET-MAD ranked its faces and endings, and with D3 chose the arrangement, and but for magnetic metals and some other magnets set the film's thinning and inner displacements and each slab's far face, which DFT holds as they are. r²SCAN+rVV10 in our DFT code (PAW, 480 eV, dipole correction) relaxed up to 6 Å on each side of the interface, and the same atoms of each slab alone, for up to three pairs of endings. The values are those of the pair with the highest work of separation less the cost of its two cuts, which is the potential's less what the bare slabs gain in DFT. Band edges are those of the unstrained bulk crystals in HSE06, plus any spin–orbit shift from r²SCAN in VASP, lined up by the atoms' potentials in each slab's middle, and followed to the interface along any field there.", "check_against_measurements": {"summary": "The barriers were compared with published measurements on 249 pairs, whatever face was measured and with a pair's two barriers related by its measured gap, and were 0.45 eV off for electrons and 0.53 for holes (root mean square), with the largest misses on wide gaps. Their differences between two substrates under one metal beat predicting none, though for electrons only narrowly without the gaps of over 5 eV, but those between two metals on one substrate didn't: they were 0.44 eV off against 0.38, though 70% of those measured at 0.2 eV or more had the right sign. The works were compared with those of 62 pairs, mostly from liquid drops on ceramics or glass and then raised by 28% (the median by which the solid metals' calculated surface energies exceed their liquids' measured surface tensions), and were 0.76 J/m² too high on average, most of all on nitrides, SiC and diamond, and their differences were worse than predicting none (1.04 against 0.54 J/m²). The dipole is unchecked. Where two metals' barriers were calculated to differ by 0.65 eV or more, the measured difference was typically a third of that, so a ranking of metals is the calculation's, and may not hold in real contacts. The 25 electron barriers that were calculated at 0.6 eV or less, with 1.5 eV or more for holes, were 0.5 eV too low on average. About a fifth of the library was added after this comparison: most of its magnets, ordered alloys and semimetals, every crystal of over 24 atoms, and those with Pr, Nd or a noble gas. Eleven electron barriers with those metals, seven of them Cr's, were then 0.77 eV off, or 0.43 without Cr on BN, which was 2.2 eV too low. Three more were stopped unfinished.", "properties": {"electron barrier": {"bar": "missed, with an error in a change of substrate of 0.63 eV, against a bar of 0.40 and 1.31 for predicting no change", "least_change_taken_as_resolved": "0.65 eV"}, "hole barrier": {"bar": "missed, with an error in a change of substrate of 0.80 eV, against a bar of 0.40 and 1.71 for predicting no change", "least_change_taken_as_resolved": "0.8 eV"}}, "failed": {"a barrier's change between two metals on one substrate": "an error of 0.44 eV, against a bar of 0.40 and 0.38 for predicting no change", "work of separation": "an error in a change of 1.04 J/m², against a bar of 0.45 and 0.54 for predicting no change"}}, "known_limit": "Against measurements of liquid metals on crystals with a gap, this method's works of separation did worse than predicting no change. They are those of ideal, clean faces, and can be many times the measured ones, above all on diamond, SiC and nitrides.", "warnings": ["Nothing tests how far the two crystals would react in time, or whether this interface could be grown. Other faces, endings or oxygen contents can give very different values."], "caution": "Some of these results are doubtful; see the notes after them.", "substrate": {"formula": "SnO2", "space_group": "P4_2/mnm", "lattice_lengths_A": [4.752, 4.752, 3.205], "face": "(110)", "cells_in_the_ending": 1, "outer_planes_before_relaxing": "O, Sn₂O₂ at 1.3 Å, O at 2.6 Å", "on_the_relaxed_bare_face": "each element's outermost atom lies at a depth of 0.0 Å for O and 1.2 Å for Sn", "hse06_gap_eV": 2.85, "r2scan_rvv10_gap_without_spin_orbit_coupling_eV": 1.75, "spin_orbit_coupling_included": true, "bare_ionisation_energy_eV": 9.12, "bare_electron_affinity_eV": 6.27}, "film": {"formula": "Ir2P", "space_group": "Fm-3m", "lattice_lengths_A": [5.531, 5.531, 5.531], "face": "(110)", "cells_in_the_ending": 1, "outer_planes_before_relaxing": "Ir₂P, Ir₂P at 2.0 Å", "on_the_relaxed_bare_face": "each element's outermost atom lies at a depth of 0.0 Å for P and 0.0 Å for Ir", "note": "The lattice lengths are the unstrained crystal's, and the bare levels the strained film's.", "bare_work_function_eV": 5.13}, "fit": "3 cells of Ir₂P(110) on 3 of SnO₂(110), with [1-1-2] along [1-10], in 64.6 Å² and 162 atoms; the film is strained by +0.4% and −0.8% in the plane and +0.2% along its normal", "values": {"electron_barrier_eV": -0.04, "hole_barrier_eV": 2.89, "work_of_separation_J_per_m2": 1.44, "shortest_distance_across_A": 1.74, "interface_dipole_eV": -1.1}, "standard_errors": {"electron_barrier_eV": 0.2, "hole_barrier_eV": 0.2, "interface_dipole_eV": 0.2}, "definitions": {"electron_barrier_eV": "The substrate's conduction edge less the Fermi level.", "hole_barrier_eV": "The Fermi level less the substrate's valence edge.", "work_of_separation_J_per_m2": "The energy to part the interface into two relaxed slabs, with the film still strained.", "shortest_distance_across_A": "The shortest distance between an atom of the substrate and one of the film.", "interface_dipole_eV": "How far joining raises the film's levels against the substrate's, from where a common vacuum level puts them.", "standard_errors": "Rough allowances for tied endings, a field in a slab, charge in r²SCAN's bands or a semimetal's gap on the k-mesh. They aren't statistical, and leave out the method's own error."}, "search": ["the learned potential PET-MAD, with D3's dispersion, relaxed 32 placings, and has a work of separation of 1.34 J/m² for this one", "SnO₂ ends, before relaxing and in one cell of its face, in O, Sn₂O₂ at 1.3 Å, O at 2.6 Å", "Ir₂P ends, before relaxing and in one cell of its face, in Ir₂P, Ir₂P at 2.0 Å"], "other_endings": [], "bonding": "shortest distance across 1.74 Å (P–O, the film's atom first); contacts within 1.17 times their covalent radii and 0.7 Å of both atoms' shortest: P–O 1.5 per nm² at 1.74 Å, Ir–O 3.1 per nm² at 2.06–2.15 Å, Ir–Sn 3.1 per nm² at 2.79–2.80 Å", "structure": {"cell_A": [[0.0, 6.72, 0.0], [-9.614, 0.0, 0.0], [0.0, 0.0, 44.8]], "symbols": "O Sn Sn O O O O Sn Sn O O O O Sn Sn O O O O Sn Sn O O O O Sn Sn O O O O Sn Sn O O O O Sn Sn O O O O Sn Sn O O O O Sn Sn O O O O Sn Sn O O O O Sn Sn O O O O Sn Sn O O O O Sn Sn O O O O Sn Sn O O O O Sn Sn O O O O Sn Sn O O O O Sn Sn O O O O Sn Sn O O O Ir Ir P Ir Ir P Ir Ir P Ir Ir P Ir Ir P Ir Ir P Ir Ir P Ir Ir P Ir Ir P Ir Ir P Ir Ir P Ir Ir P Ir Ir P Ir Ir P Ir Ir P Ir Ir P Ir Ir P Ir Ir P", "substrate_atoms": 108, "positions_from_the_learned_potential_A": [[-6.41, 0.0, 6.94], [-6.41, 3.36, 8.38], [-4.81, 6.72, 8.11], [-4.81, 2.11, 8.11], [-4.81, 4.6, 8.11], [-6.41, 6.72, 9.55], [-6.41, 3.36, 10.37], [-6.41, 6.72, 11.6], [-4.81, 3.36, 11.69], [-4.81, 5.4, 11.65], [-4.81, 1.31, 11.65], [-6.41, 3.36, 12.95], [-6.41, 0.0, 13.69], [-6.41, 3.36, 15.0], [-4.81, 0.0, 15.0], [-4.81, 2.05, 15.0], [-4.81, 4.67, 15.0], [-6.41, 0.0, 16.31], [-6.41, 3.36, 17.05], [-6.41, 0.0, 18.36], [-4.81, 3.36, 18.36], [-4.81, 5.41, 18.36], [-4.81, 1.31, 18.36], [-6.41, 3.36, 19.67], [-6.41, 0.0, 20.41], [-6.42, 3.36, 21.67], [-4.81, 6.71, 21.81], [-4.81, 2.06, 21.78], [-4.81, 4.66, 21.74], [-6.42, 6.69, 23.14], [-6.45, 3.43, 23.72], [-6.42, 0.07, 25.28], [-4.84, 3.39, 24.94], [-4.79, 5.42, 25.25], [-4.77, 1.34, 25.05], [-6.37, 3.22, 26.26], [-3.21, 0.0, 6.94], [-3.21, 3.36, 8.38], [-1.6, 6.72, 8.11], [-1.6, 2.11, 8.11], [-1.6, 4.6, 8.11], [-3.2, 6.72, 9.55], [-3.21, 3.36, 10.37], [-3.2, 6.72, 11.6], [-1.6, 3.36, 11.69], [-1.6, 5.4, 11.65], [-1.6, 1.31, 11.65], [-3.2, 3.36, 12.95], [-3.2, 0.0, 13.69], [-3.2, 3.36, 15.0], [-1.6, 0.0, 15.0], [-1.6, 2.05, 15.0], [-1.6, 4.67, 15.0], [-3.2, 0.0, 16.31], [-3.2, 3.36, 17.05], [-3.2, 0.0, 18.36], [-1.6, 3.36, 18.36], [-1.6, 5.41, 18.36], [-1.6, 1.31, 18.36], [-3.2, 3.36, 19.67], [-3.2, 0.0, 20.41], [-3.21, 3.36, 21.67], [-1.63, 6.71, 21.7], [-1.6, 2.06, 21.78], [-1.61, 4.65, 21.73], [-3.19, 6.68, 23.12], [-3.21, 3.43, 23.75], [-3.17, 0.05, 25.29], [-1.57, 3.38, 24.91], [-1.56, 5.42, 25.16], [-1.54, 1.33, 24.94], [-3.15, 3.38, 26.38], [-0.0, 0.0, 6.94], [-0.0, 3.36, 8.38], [-8.01, 6.72, 8.11], [-8.01, 2.11, 8.11], [-8.01, 4.6, 8.11], [-9.61, 6.72, 9.55], [-0.0, 3.36, 10.37], [-0.0, 6.72, 11.6], [-8.01, 3.36, 11.69], [-8.01, 5.4, 11.65], [-8.01, 1.31, 11.65], [0.0, 3.36, 12.95], [0.0, 0.0, 13.69], [0.0, 3.36, 15.0], [-8.01, 0.0, 15.0], [-8.01, 2.05, 15.0], [-8.01, 4.67, 15.0], [0.0, 0.0, 16.31], [0.0, 3.36, 17.05], [0.0, 0.0, 18.36], [-8.01, 3.36, 18.36], [-8.01, 5.41, 18.36], [-8.01, 1.31, 18.36], [0.0, 3.36, 19.67], [0.0, 0.0, 20.41], [-9.61, 3.37, 21.67], [-7.98, 6.71, 21.7], [-8.01, 2.05, 21.74], [-8.01, 4.66, 21.68], [-9.61, 6.66, 22.95], [-9.57, 3.46, 23.71], [-0.01, 6.7, 24.92], [-8.02, 3.35, 25.03], [-8.07, 5.4, 25.22], [-8.1, 1.31, 25.0], [-0.08, 3.26, 26.28], [-7.15, 3.83, 37.84], [-5.57, 6.02, 37.84], [-6.37, 1.56, 37.86], [-7.17, 0.44, 35.92], [-5.57, 2.68, 35.92], [-6.37, 4.92, 35.95], [-3.97, 1.56, 33.98], [-8.77, 1.56, 33.98], [-6.37, 1.56, 33.96], [-7.17, 0.44, 32.03], [-5.56, 2.67, 32.03], [-6.36, 4.92, 32.07], [-3.99, 1.57, 30.05], [-5.56, 6.06, 30.13], [-6.37, 1.55, 30.04], [-7.11, 0.39, 28.01], [-5.61, 2.68, 28.15], [-6.39, 4.95, 28.3], [-0.74, 6.07, 37.84], [-8.78, 1.54, 37.84], [-9.57, 3.8, 37.86], [-0.76, 2.68, 35.92], [-8.77, 4.92, 35.92], [-9.57, 0.44, 35.95], [-7.17, 3.8, 33.98], [-2.36, 3.8, 33.98], [-9.58, 3.8, 33.96], [-0.78, 2.69, 32.01], [-8.79, 4.92, 32.03], [-9.58, 0.44, 32.04], [-7.18, 3.79, 30.16], [-8.75, 1.53, 30.09], [-9.6, 3.8, 30.08], [-0.6, 2.69, 28.13], [-8.75, 4.93, 28.25], [-9.55, 0.43, 28.14], [-3.95, 1.59, 37.84], [-2.37, 3.78, 37.84], [-3.16, 6.04, 37.86], [-3.97, 4.92, 35.92], [-2.36, 0.44, 35.92], [-3.16, 2.68, 35.95], [-0.76, 6.04, 33.98], [-5.57, 6.04, 33.98], [-3.17, 6.04, 33.96], [-3.94, 4.92, 31.99], [-2.37, 0.45, 32.01], [-3.17, 2.68, 32.0], [-0.8, 6.06, 30.06], [-2.36, 3.76, 29.97], [-3.13, 6.08, 30.01], [-4.02, 5.02, 28.18], [-2.4, 0.5, 27.99], [-3.21, 2.67, 27.97]], "relaxed_positions_A": [[-6.41, 0.0, 6.94], [-6.41, 3.36, 8.38], [-4.81, 6.72, 8.11], [-4.81, 2.11, 8.11], [-4.81, 4.6, 8.11], [-6.41, 6.72, 9.55], [-6.41, 3.36, 10.37], [-6.41, 6.72, 11.6], [-4.81, 3.36, 11.69], [-4.81, 5.4, 11.65], [-4.81, 1.31, 11.65], [-6.41, 3.36, 12.95], [-6.41, 0.0, 13.69], [-6.41, 3.36, 15.0], [-4.81, 0.0, 15.0], [-4.81, 2.05, 15.0], [-4.81, 4.67, 15.0], [-6.41, 0.0, 16.31], [-6.41, 3.36, 17.05], [-6.41, 0.0, 18.36], [-4.81, 3.36, 18.36], [-4.81, 5.41, 18.36], [-4.81, 1.31, 18.36], [-6.41, 3.36, 19.67], [-6.41, 0.0, 20.41], [-6.41, 3.37, 21.68], [-4.8, 6.73, 21.82], [-4.8, 2.06, 21.75], [-4.8, 4.67, 21.72], [-6.42, 6.72, 23.12], [-6.43, 3.44, 23.71], [-6.41, 0.09, 25.31], [-4.83, 3.41, 24.97], [-4.78, 5.44, 25.27], [-4.77, 1.36, 25.05], [-6.38, 3.23, 26.26], [-3.21, 0.0, 6.94], [-3.21, 3.36, 8.38], [-1.6, 6.72, 8.11], [-1.6, 2.11, 8.11], [-1.6, 4.6, 8.11], [-3.2, 6.72, 9.55], [-3.21, 3.36, 10.37], [-3.2, 6.72, 11.6], [-1.6, 3.36, 11.69], [-1.6, 5.4, 11.65], [-1.6, 1.31, 11.65], [-3.2, 3.36, 12.95], [-3.2, 0.0, 13.69], [-3.2, 3.36, 15.0], [-1.6, 0.0, 15.0], [-1.6, 2.05, 15.0], [-1.6, 4.67, 15.0], [-3.2, 0.0, 16.31], [-3.2, 3.36, 17.05], [-3.2, 0.0, 18.36], [-1.6, 3.36, 18.36], [-1.6, 5.41, 18.36], [-1.6, 1.31, 18.36], [-3.2, 3.36, 19.67], [-3.2, 0.0, 20.41], [-3.2, 3.37, 21.69], [-1.63, 6.72, 21.72], [-1.6, 2.07, 21.75], [-1.61, 4.67, 21.71], [-3.19, 6.71, 23.11], [-3.21, 3.44, 23.75], [-3.17, 0.08, 25.34], [-1.57, 3.41, 24.94], [-1.57, 5.45, 25.14], [-1.53, 1.37, 24.96], [-3.16, 3.39, 26.4], [-0.0, 0.0, 6.94], [-0.0, 3.36, 8.38], [-8.01, 6.72, 8.11], [-8.01, 2.11, 8.11], [-8.01, 4.6, 8.11], [-9.61, 6.72, 9.55], [-0.0, 3.36, 10.37], [-0.0, 6.72, 11.6], [-8.01, 3.36, 11.69], [-8.01, 5.4, 11.65], [-8.01, 1.31, 11.65], [0.0, 3.36, 12.95], [0.0, 0.0, 13.69], [0.0, 3.36, 15.0], [-8.01, 0.0, 15.0], [-8.01, 2.05, 15.0], [-8.01, 4.67, 15.0], [0.0, 0.0, 16.31], [0.0, 3.36, 17.05], [0.0, 0.0, 18.36], [-8.01, 3.36, 18.36], [-8.01, 5.41, 18.36], [-8.01, 1.31, 18.36], [0.0, 3.36, 19.67], [0.0, 0.0, 20.41], [-9.61, 3.37, 21.68], [-7.98, 6.72, 21.72], [-8.01, 2.06, 21.72], [-8.0, 4.67, 21.67], [-9.61, 6.68, 22.97], [-9.58, 3.46, 23.71], [-0.0, 6.73, 24.95], [-8.01, 3.38, 25.02], [-8.05, 5.43, 25.15], [-8.09, 1.34, 25.02], [-0.04, 3.39, 26.3], [-7.17, 3.78, 37.85], [-5.6, 5.97, 37.85], [-6.39, 1.51, 37.87], [-7.19, 0.39, 35.93], [-5.59, 2.63, 35.93], [-6.39, 4.87, 35.96], [-3.99, 1.51, 33.99], [-8.79, 1.51, 33.99], [-6.39, 1.51, 33.98], [-7.2, 0.38, 32.06], [-5.59, 2.63, 32.04], [-6.38, 4.87, 32.07], [-4.01, 1.5, 30.07], [-5.61, 6.01, 30.13], [-6.38, 1.51, 30.09], [-7.14, 0.34, 28.01], [-5.63, 2.6, 28.18], [-6.43, 4.9, 28.29], [-0.76, 6.02, 37.85], [-8.8, 1.49, 37.85], [-9.59, 3.75, 37.87], [-0.78, 2.63, 35.93], [-8.79, 4.87, 35.93], [-9.59, 0.39, 35.96], [-7.19, 3.75, 33.99], [-2.38, 3.75, 33.99], [-9.6, 3.75, 33.98], [-0.81, 2.64, 32.0], [-8.83, 4.88, 32.04], [-9.6, 0.39, 32.03], [-7.22, 3.74, 30.15], [-8.76, 1.46, 30.07], [-9.62, 3.74, 30.08], [-0.6, 2.61, 28.13], [-8.77, 4.82, 28.18], [-9.57, 0.35, 28.12], [-3.97, 1.54, 37.85], [-2.39, 3.73, 37.85], [-3.18, 5.99, 37.87], [-3.99, 4.87, 35.93], [-2.38, 0.39, 35.93], [-3.18, 2.63, 35.96], [-0.78, 5.99, 33.99], [-5.59, 5.99, 33.99], [-3.19, 5.99, 33.98], [-3.96, 4.85, 32.0], [-2.37, 0.39, 32.02], [-3.19, 2.62, 32.0], [-0.82, 5.98, 30.03], [-2.42, 3.7, 29.92], [-3.17, 6.02, 30.04], [-4.07, 5.04, 28.17], [-2.41, 0.5, 27.99], [-3.26, 2.64, 27.96]], "largest_force_eV_per_A": 0.046}, "notes_on_the_results": {"warnings": ["The Fermi level has reached r²SCAN's own conduction band, whose carriers hold it back, so the barriers are less sure. The edges are read just behind the relaxed atoms.", "A negative barrier's size isn't reliable, since the edges were corrected after the charge had settled, and the k-mesh misses the band's extremum. It means that there is little or no barrier, and that the other is about the gap."]}, "run_times": ["structure search with the learned potential PET-MAD and D3 (162 atoms): 456 s on 16 vCPUs (AMD EPYC).", "r²SCAN+rVV10 potentials and edges of a bulk crystal in our DFT code (6 atoms): 6 s on 16 vCPUs (Intel Xeon).", "HSE06 band edges of a bulk crystal in our DFT code (6 atoms): 5 s on 16 vCPUs (AMD EPYC).", "r²SCAN+rVV10 relaxation of a slab in our DFT code, 3 runs (54 to 162 atoms): 67 to 624 s each on 16 vCPUs (AMD EPYC).", "r²SCAN+rVV10 single point of a slab in our DFT code (162 atoms): 203 s on 60 vCPUs (AMD EPYC).", "r²SCAN+rVV10 single point of a slab in our DFT code, 2 runs (54 to 108 atoms): 62 to 133 s each on 16 vCPUs (AMD EPYC)."]}